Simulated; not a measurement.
{"reaction": "Ru(CH3)Cp(CO)2 + HCOOH → Ru(HCOO)Cp(CO)2 + CH4", "what": "Protolysis in the gas: the HCOO of HCOOH takes the place of CH3 on Ru, and that leaves with its H.", "abbreviations": {"Cp": "cyclopentadienyl, C5H5", "HCOO": "formate"}, "about": "One reaction of two uncharged molecules in the gas. The first is a precursor for atomic layer or chemical vapour deposition, a fragment of one or the product of its earlier exchanges, and the other a co-reactant, etchant, by-product or radical that it may meet. Such reactions run where doses overlap, and are only analogues of those on a surface. The reaction was listed by rule, so the same pair may react faster in another way, and its molecules may never have been made. Each is taken as a monomer, though some, such as BH3 and many of Al's, dimerise. Formulas show which atoms are joined, and no multiple bonds.", "method": {"program": "PySCF 2.15.1, in Gaussian basis sets with density fitting. Elements beyond Kr have scalar-relativistic core potentials, and lighter ones no relativity.", "search": "The learned potential OrbMol-v2 searched each molecule's shapes, conformers and spins. It sought the path from random guesses with the bonds half made, and by drawing the free molecules together, and followed each saddle down on both sides. Isomers of one complex are taken to interconvert freely.", "structures": "The lowest few forms of each molecule and the lowest path's saddles were relaxed in ωB97X-D3(BJ), in def2-TZVP with def2-SVP on C and H. So were that path's intermediates, and the reactants' complex and the deepest one where the potential binds them by over 34 kJ/mol, in one whole spin. That functional also gave the harmonic vibrations (by finite differences), the dipoles, the Mayer bond orders and the Hirshfeld charges, whose free atoms are spherical, spin-restricted Hartree–Fock ones.", "energies": "Single points on those structures in def2-TZVPD, with no counterpoise correction. ωB97M-V is the main method, and each molecule has the spin that is lowest in it. Open shells are unrestricted, and so is a singlet saddle, pair's complex or molecule with a partly filled d shell, where ωB97X-D3(BJ) finds that lower. Those states were tested for stability only in that functional, from which the others start. The d⁰ molecules of Cr, Ru and Os were tested too, unless a doubt says otherwise, but are taken as open shells only where all four functionals prefer that by 8 kJ/mol or more, since exact exchange favours it. Other singlet molecules are restricted and untested. r²SCAN has no exact exchange, and usually puts barriers too low. Spin–orbit coupling is left out, but for the levels of free O, OH and halogen atoms, which are from separate first-order PBE0 runs in our DFT code.", "thermal_terms": "Ideal gases at 1 bar, of rigid rotors with unscaled harmonic vibrations, each in one conformer. The entropy of modes under about 100 cm⁻¹ is damped by Grimme's formula. All the methods share these terms.", "rates": "Transition-state theory from the free reactants over each saddle, with Eckart's tunnelling. That is in series with their meeting, as hard spheres 5 Å across, and with the products' parting, by detailed balance with such a meeting (or for a single product, with its falling apart at kT/h). They're forward rates, in the limit of high pressure, with any complex in a steady state. An error of 10 kJ/mol changes one eightfold at 300 °C. The shared entropies' error can be tenfold too, and isn't in the spread."}, "known_errors": ["Against measurements on small molecules, ωB97M-V missed three of our five marks. Its reaction enthalpies are off by 7 kJ/mol on average (8%) in 27 cases with no transition metal, which passed, and by 20 (24%) in 14 with one, which missed. Its 16 rates of abstraction are off threefold on average, which passed. Its 12 other rates are off twentyfold, and their changes between like cases by 106%, which missed. The worst are its only two of transition metals: Ti(NMe2)4 with NH3 is ten million times too slow, for no known reason, and Fe(CO)4 with H2, which changes spin, 20,000 times too fast. Its 20 activation energies are off by 7 kJ/mol (42%), which missed. In that order CCSD(T), which lacks that Ti case, is off by 6%, 16%, elevenfold, eightfold and 21%. Four more cases have no calculated rate. Nearly all the rates are of silanes and germanes, and none is of Mo, W, Ru, Rh or Ir, nor of an exchange between centres, a silylation, an addition to an oxo or a transfer of O.", "In 47 random cases with a rate, most of them small, a separate search from other random starts gave one over ten times higher in 1 (2%), by 300,000 times, and over ten times lower in 2.", "DFT refines only the potential's lowest saddle for a stage, unless that fails. "], "molecules": {"Ru(CH3)Cp(CO)2": {"spin": "singlet", "reacting_bonds": ["Ru–C 2.12 Å, order 0.94"], "charges_e": ["Ru +0.33"], "dipole_D": 3.07, "symmetry_number": 1}, "HCOOH": {"spin": "singlet", "reacting_bonds": ["H–O 0.97 Å, order 0.95"], "dipole_D": 1.52, "symmetry_number": 1}, "Ru(HCOO)Cp(CO)2": {"spin": "singlet", "reacting_bonds": ["Ru–O 2.06 Å, order 0.57; summed over that group's 2 donor atoms, 0.63"], "charges_e": ["Ru +0.38"], "dipole_D": 6.09, "symmetry_number": 1}, "CH4": {"spin": "singlet", "reacting_bonds": ["H–C 1.10 Å, order 1.00"], "dipole_D": 0.0, "symmetry_number": 12}}, "reaction_enthalpy_at_298_K_kJ_mol": {"ωB97M-V": -61.3, "PW6B95-D3(BJ)": -61.9, "PBE0-D3(BJ)": -48.9, "r²SCAN-D4": -60.5, "range": "13.0 kJ/mol, 22% of their mean size", "signs": "agree"}, "of_which_zero_point_kJ_mol": -5.6, "reaction_entropy_at_298_K_J_mol_K": -32.6, "ωB97M-V_reaction_free_energy_at_1_bar_kJ_mol": {"100 °C": -48.8, "200 °C": -45.2, "300 °C": -41.5, "400 °C": -37.7}, "paths": [{"whole_spin": "singlet", "tries": 288, "path": "The lowest found. A lower one may exist.", "stages": [{"saddle_between": "the reactants' complex and an intermediate that of the reacting bonds has only the old Ru–C and the new H–C, by descents in DFT", "imaginary_mode_cm-1": "781i", "enthalpy_over_the_free_reactants_at_298_K_kJ_mol": {"ωB97M-V": 102.9, "PW6B95-D3(BJ)": 107.5, "PBE0-D3(BJ)": 104.8, "r²SCAN-D4": 101.4, "range": "6.1 kJ/mol, 6% of their mean size", "signs": "agree"}, "of_which_zero_point_kJ_mol": -10.7, "entropy_at_298_K_J_mol_K": -163.7, "parting": ["Ru–C 2.34 Å, order 0.55", "H–O 1.54 Å, order 0.24"], "forming": ["Ru–O 3.07 Å, order 0.04", "H–C 1.27 Å, order 0.52"], "other_bonds_between_the_two": ["Ru–H 1.98 Å, order 0.17"], "charge_on_the_first_reactants_atoms_e": 0.48, "structure_Å": "Ru 0.00 0.00 0.00; C -1.24 -1.95 -0.33; H -0.81 -2.33 0.60; H -0.86 -2.50 -1.20; H -2.32 -2.15 -0.23; C 0.32 2.00 0.83; H 0.87 2.79 0.32; C 0.88 1.04 1.73; H 1.93 0.95 1.99; C -0.18 0.20 2.20; H -0.08 -0.62 2.91; C -1.40 0.67 1.61; H -2.39 0.20 1.67; C -1.10 1.77 0.78; H -1.82 2.32 0.17; C -0.01 0.53 -1.84; O 0.01 0.91 -2.91; C 1.52 -1.10 -0.26; O 2.46 -1.73 -0.35; O -4.01 -0.37 0.42; C -3.84 0.04 -0.74; H -4.72 0.45 -1.30; O -2.74 0.05 -1.39; H -1.68 -0.81 -0.67"}, {"no_saddle_in_DFT": "The potential has one between an intermediate that of the reacting bonds has only the old Ru–C and the new H–C and the products' complex. DFT converged one from it, but its descents didn't reach those minima.", "electronic_energy_of_the_potentials_saddle_over_the_free_reactants_kJ_mol": {"ωB97M-V": 99.9, "PW6B95-D3(BJ)": 94.0, "PBE0-D3(BJ)": 112.3, "r²SCAN-D4": 101.7, "range": "18.3 kJ/mol, 18% of their mean size", "signs": "agree"}}]}], "rates": {"°C": [100, 200, 300, 400], "log10_rate_constant_cm3_per_molecule_and_s": {"ωB97M-V": [-29.3, -26.2, -24.1, -22.6], "PW6B95-D3(BJ)": [-29.9, -26.7, -24.5, -23.0], "PBE0-D3(BJ)": [-29.5, -26.4, -24.3, -22.8], "r²SCAN-D4": [-29.1, -26.0, -24.0, -22.5], "range": [0.8, 0.7, 0.5, 0.5]}, "ωB97M-V_log10_chance_per_collision": [-19.8, -16.8, -14.7, -13.3], "ωB97M-V_limited_at_300_°C_by": "a saddle", "ωB97M-V_tunnelling_factor_at_the_highest_saddle": [1.5, 1.3, 1.2, 1.1]}, "doubts": ["Some of these results are doubtful; see the notes after them."], "notes_on_the_results": {"doubts": ["A stage of the singlet path has no saddle in DFT, and its rate takes that stage to be no bottleneck."]}, "run_times": ["search over shapes, conformers and spins, with the learned potential OrbMol-v2, 4 runs (5 to 19 atoms): 9 to 222 s each on 4 vCPUs (AMD EPYC, Intel Xeon).", "ωB97X-D3(BJ) relaxations and vibrations, and single points in four functionals, in PySCF (19 atoms): 2,860 s on 8 vCPUs (AMD EPYC).", "ωB97X-D3(BJ) relaxations and vibrations, and single points in four functionals, in PySCF, 2 runs (5 atoms): 15 to 63 s each on 4 vCPUs (AMD EPYC).", "ωB97X-D3(BJ) relaxations and vibrations, and single points in four functionals, in PySCF (19 atoms): 3,481 s on 16 vCPUs (AMD EPYC).", "search for a reaction's path, with the learned potential OrbMol-v2, 3 runs (24 atoms): 1,201 to 1,410 s each on 16 vCPUs (AMD EPYC).", "ωB97X-D3(BJ) saddle search and vibrations, and single points in four functionals, in PySCF, 2 runs (24 atoms): 5,788 to 17,676 s each on 16 vCPUs (AMD EPYC).", "ωB97X-D3(BJ) relaxation of a complex, in PySCF (24 atoms): 3,888 s on 16 vCPUs (AMD EPYC)."]}